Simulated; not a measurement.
{"reaction": "BBr3 + HCl → BBr2Cl + HBr", "what": "Protolysis in the gas: the Cl of HCl takes the place of Br on B, and that leaves with its H.", "about": "One reaction of two uncharged molecules in the gas. The first is a precursor for atomic layer or chemical vapour deposition, a fragment of one or the product of its earlier exchanges, and the other a co-reactant, etchant, by-product or radical that it may meet. Such reactions run where doses overlap, and are only analogues of those on a surface. The reaction was listed by rule, so the same pair may react faster in another way, and its molecules may never have been made. Each is taken as a monomer, though some, such as BH3 and many of Al's, dimerise. Formulas show which atoms are joined, and no multiple bonds.", "method": {"program": "PySCF 2.15.1, in Gaussian basis sets with density fitting. Elements beyond Kr have scalar-relativistic core potentials, and lighter ones no relativity.", "search": "The learned potential OrbMol-v2 searched each molecule's shapes, conformers and spins. It sought the path from random guesses with the bonds half made, and by drawing the free molecules together, and followed each saddle down on both sides. Isomers of one complex are taken to interconvert freely.", "structures": "The lowest few forms of each molecule and the lowest path's saddles were relaxed in ωB97X-D3(BJ), in def2-TZVP with def2-SVP on C and H. So were that path's intermediates, and the reactants' complex and the deepest one where the potential binds them by over 34 kJ/mol, in one whole spin. That functional also gave the harmonic vibrations (by finite differences), the dipoles, the Mayer bond orders and the Hirshfeld charges, whose free atoms are spherical, spin-restricted Hartree–Fock ones.", "energies": "Single points on those structures in def2-TZVPD, with no counterpoise correction. ωB97M-V is the main method, and each molecule has the spin that is lowest in it. Open shells are unrestricted, and so is a singlet saddle, pair's complex or molecule with a partly filled d shell, where ωB97X-D3(BJ) finds that lower. Those states were tested for stability only in that functional, from which the others start. The d⁰ molecules of Cr, Ru and Os were tested too, unless a doubt says otherwise, but are taken as open shells only where all four functionals prefer that by 8 kJ/mol or more, since exact exchange favours it. Other singlet molecules are restricted and untested. r²SCAN has no exact exchange, and usually puts barriers too low. Spin–orbit coupling is left out, but for the levels of free O, OH and halogen atoms, which are from separate first-order PBE0 runs in our DFT code.", "CCSD(T)": "On restricted Hartree–Fock orbitals with a frozen core, in def2-TZVPP, plus MP2's change on going to def2-QZVPP. It isn't extrapolated to a complete basis. Transition metals' outer s and p shells, and the d shells of Ga to Br and In to I, are correlated in these valence bases with no counterpoise correction, which overbinds their saddles and complexes (by up to 26 kJ/mol, or 39%, in a few tests in MP2).", "thermal_terms": "Ideal gases at 1 bar, of rigid rotors with unscaled harmonic vibrations, each in one conformer. The entropy of modes under about 100 cm⁻¹ is damped by Grimme's formula. All the methods share these terms.", "rates": "Transition-state theory from the free reactants over each saddle, with Eckart's tunnelling. That is in series with their meeting, as hard spheres 5 Å across, and with the products' parting, by detailed balance with such a meeting (or for a single product, with its falling apart at kT/h). They're forward rates, in the limit of high pressure, with any complex in a steady state. An error of 10 kJ/mol changes one eightfold at 300 °C. The shared entropies' error can be tenfold too, and isn't in the spread."}, "known_errors": ["Against measurements on small molecules, ωB97M-V missed three of our five marks. Its reaction enthalpies are off by 7 kJ/mol on average (8%) in 27 cases with no transition metal, which passed, and by 20 (24%) in 14 with one, which missed. Its 16 rates of abstraction are off threefold on average, which passed. Its 12 other rates are off twentyfold, and their changes between like cases by 106%, which missed. The worst are its only two of transition metals: Ti(NMe2)4 with NH3 is ten million times too slow, for no known reason, and Fe(CO)4 with H2, which changes spin, 20,000 times too fast. Its 20 activation energies are off by 7 kJ/mol (42%), which missed. In that order CCSD(T), which lacks that Ti case, is off by 6%, 16%, elevenfold, eightfold and 21%. Four more cases have no calculated rate. Nearly all the rates are of silanes and germanes, and none is of Mo, W, Ru, Rh or Ir, nor of an exchange between centres, a silylation, an addition to an oxo or a transfer of O.", "In 47 random cases with a rate, most of them small, a separate search from other random starts gave one over ten times higher in 1 (2%), by 300,000 times, and over ten times lower in 2.", "DFT refines only the potential's lowest saddle for a stage, unless that fails. "], "molecules": {"BBr3": {"spin": "singlet", "reacting_bonds": ["B–Br 1.89 Å, order 1.38"], "charges_e": ["B +0.09"], "dipole_D": 0.0, "symmetry_number": 6}, "HCl": {"spin": "singlet", "reacting_bonds": ["H–Cl 1.28 Å, order 0.99"], "dipole_D": 1.26, "symmetry_number": 1}, "BBr2Cl": {"spin": "singlet", "reacting_bonds": ["B–Cl 1.73 Å, order 1.36"], "charges_e": ["B +0.11"], "dipole_D": 0.04, "symmetry_number": 2}, "HBr": {"spin": "singlet", "reacting_bonds": ["H–Br 1.42 Å, order 0.99"], "dipole_D": 0.95, "symmetry_number": 1}}, "reaction_enthalpy_at_298_K_kJ_mol": {"ωB97M-V": -12.1, "PW6B95-D3(BJ)": -11.1, "PBE0-D3(BJ)": -10.3, "r²SCAN-D4": -11.6, "CCSD(T)": -8.2, "range": "3.9 kJ/mol, 37% of their mean size", "signs": "agree"}, "of_which_zero_point_kJ_mol": -0.3, "reaction_entropy_at_298_K_J_mol_K": 9.6, "ωB97M-V_reaction_free_energy_at_1_bar_kJ_mol": {"100 °C": -15.7, "200 °C": -16.7, "300 °C": -17.7, "400 °C": -18.7}, "paths": [{"whole_spin": "singlet", "tries": 192, "path": "The lowest found. A lower one may exist.", "stages": [{"saddle_between": "the reactants' complex and the products' complex, by descents in DFT", "imaginary_mode_cm-1": "914i", "enthalpy_over_the_free_reactants_at_298_K_kJ_mol": {"ωB97M-V": 83.0, "PW6B95-D3(BJ)": 79.8, "PBE0-D3(BJ)": 65.6, "r²SCAN-D4": 66.1, "CCSD(T)": 88.0, "range": "22.4 kJ/mol, 29% of their mean size", "signs": "agree"}, "of_which_zero_point_kJ_mol": -4.0, "entropy_at_298_K_J_mol_K": -135.6, "parting": ["B–Br 2.16 Å, order 0.83", "H–Cl 1.56 Å, order 0.45"], "forming": ["B–Cl 1.97 Å, order 0.86", "H–Br 1.68 Å, order 0.48"], "charge_on_the_first_reactants_atoms_e": -0.13, "structure_Å": "Br 0.00 0.00 0.00; B 1.43 -1.00 -0.81; Br 1.98 -2.65 0.03; Br 3.14 0.26 -1.17; Cl 1.11 -1.27 -2.73; H 2.35 -0.34 -2.54"}]}], "rates": {"°C": [100, 200, 300, 400], "log10_rate_constant_cm3_per_molecule_and_s": {"ωB97M-V": [-24.9, -22.3, -20.6, -19.4], "PW6B95-D3(BJ)": [-24.4, -22.0, -20.3, -19.2], "PBE0-D3(BJ)": [-22.4, -20.4, -19.0, -18.0], "r²SCAN-D4": [-22.5, -20.5, -19.1, -18.1], "CCSD(T)": [-25.6, -22.9, -21.1, -19.8], "range": [3.2, 2.5, 2.1, 1.8]}, "ωB97M-V_log10_chance_per_collision": [-15.5, -13.0, -11.3, -10.1], "ωB97M-V_limited_at_300_°C_by": "a saddle", "ωB97M-V_tunnelling_factor_at_the_highest_saddle": [1.8, 1.4, 1.3, 1.2]}, "run_times": ["search over shapes, conformers and spins, with the learned potential OrbMol-v2, 4 runs (2 to 4 atoms): 10 to 14 s each on 4 vCPUs (AMD EPYC).", "ωB97X-D3(BJ) relaxations and vibrations, and single points in four functionals, in PySCF, 2 runs (4 atoms): 113 to 130 s each on 8 vCPUs (AMD EPYC).", "ωB97X-D3(BJ) relaxations and vibrations, and single points in four functionals, in PySCF, 2 runs (2 atoms): 8 to 10 s each on 4 vCPUs (AMD EPYC).", "search for a reaction's path, with the learned potential OrbMol-v2, 2 runs (6 atoms): 78 to 127 s each on 16 vCPUs (AMD EPYC).", "ωB97X-D3(BJ) saddle search and vibrations, and single points in four functionals, in PySCF (6 atoms): 870 s on 8 vCPUs (AMD EPYC).", "CCSD(T) in a triple-zeta basis, and MP2 in that and a quadruple-zeta one, in PySCF (6 atoms): 334 s on 16 vCPUs (AMD EPYC).", "CCSD(T) in a triple-zeta basis, and MP2 in that and a quadruple-zeta one, in PySCF, 2 runs (4 atoms): 172 to 186 s each on 8 vCPUs (AMD EPYC).", "CCSD(T) in a triple-zeta basis, and MP2 in that and a quadruple-zeta one, in PySCF, 2 runs (2 atoms): 4 to 6 s each on 4 vCPUs (AMD EPYC)."]}